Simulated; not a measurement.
{"series": "Single impacts of Ar at 15 eV on Si₀.₅Ge₀.₅(100)-(2×1), with one Cl on each dimer atom, along the normal", "what_changes": "the aim", "about": "These values are gathered from the members' own records, and the series may have further members that aren't given here. A pair of members is compared in the methods that have both. The methods disagree on it if two put it in opposite orders, each by more than any stated margin, and it's otherwise too close to tell if one is within that margin. Signs are counted likewise. A percentage is null where the mean size is within the margin. Agreement between methods doesn't show that they're right.", "quantities": [{"quantity": "the share of its energy that the projectile takes away, in %", "methods_and_checks": ["Each value is from one trajectory of a neutral atom into a slab at rest, by Born–Oppenheimer dynamics in VASP in the functional that is named. It hasn't been checked against measurements. The periodic cells are small, which can change what leaves and the damage. Such cells were tested against much larger ones with Ar, on a learned potential. Where either cell lost an atom off its top, both lost as many in about 70%. The counts of broken bonds differed by 28% of their mean. Bonds are judged by distance."], "members": [{"member": "a point 0.1 Å from the highest Si atom", "note": "In r²SCAN: The Ar is reflected, and keeps 0.22 eV (1.4% of its energy). Nothing else leaves within 503 fs. Once relaxed, atoms of the slab that have moved by over 1 Å: 1 Ge and 4 Cl (the deepest began level with the host's top). The furthest move is 3.82 Å. Bonds between its remaining atoms that are broken: 2 Ge–Si, 1 Ge–Cl and 1 Si–Cl. New ones: 2 Si–Cl and 1 Ge–Cl (2.07 to 2.66 Å). Its own record lists a doubt.", "r²SCAN": 1.4}, {"member": "a point 0.1 Å from the highest atom, which is Cl", "note": "In r²SCAN: The Ar is reflected, and keeps 1.35 eV (9.0% of its energy). Nothing else leaves within 540 fs. No bond is left broken or new.", "r²SCAN": 9.0}, {"member": "a point 0.1 Å from the middle of the widest gap between the top atoms", "note": "In r²SCAN: The Ar is reflected, and keeps 3.22 eV (21.5% of its energy). Nothing else leaves within 404 fs. No bond is left broken or new.", "r²SCAN": 21.5}, {"member": "point 1 of an evenly scattered sequence", "note": "In r²SCAN: The Ar is reflected, and keeps 3.56 eV (23.8% of its energy). Nothing else leaves within 336 fs. No bond is left broken or new.", "r²SCAN": 23.8}]}, {"quantity": "the projectile's greatest depth beneath the host's highest atom, in Å", "methods_and_checks": ["Each value is from one trajectory of a neutral atom into a slab at rest, by Born–Oppenheimer dynamics in VASP in the functional that is named. It hasn't been checked against measurements."], "members": [{"member": "a point 0.1 Å from the highest Si atom", "note": "Its own record lists a doubt.", "r²SCAN": -2.8}, {"member": "a point 0.1 Å from the highest atom, which is Cl", "r²SCAN": -3.38}, {"member": "a point 0.1 Å from the middle of the widest gap between the top atoms", "r²SCAN": 0.91}, {"member": "point 1 of an evenly scattered sequence", "r²SCAN": -3.2}]}, {"quantity": "the greatest kinetic energy of any of the slab's atoms, in eV", "methods_and_checks": ["Each value is from one trajectory of a neutral atom into a slab at rest, by Born–Oppenheimer dynamics in VASP in the functional that is named. It hasn't been checked against measurements."], "members": [{"member": "a point 0.1 Å from the highest Si atom", "note": "Its own record lists a doubt.", "r²SCAN": 8.57}, {"member": "a point 0.1 Å from the highest atom, which is Cl", "r²SCAN": 8.45}, {"member": "a point 0.1 Å from the middle of the widest gap between the top atoms", "r²SCAN": 3.65}, {"member": "point 1 of an evenly scattered sequence", "r²SCAN": 8.91}]}, {"quantity": "the potential energy at the step with the greatest force on the projectile, in eV", "methods_and_checks": ["Single points in VASP on structures from one r²SCAN trajectory for each member, counted from the slab at rest and the projectile far away. All the methods share those structures, and what an impact leaves is partly chance, so their agreement doesn't make a jump between members a trend. No such energy has been checked against a measurement."], "members": [{"member": "a point 0.1 Å from the highest Si atom", "note": "Its own record lists a doubt.", "r²SCAN": 7.25, "r²SCAN+rVV10": 7.14, "PBEsol": 6.7, "RPBE": 7.4}, {"member": "a point 0.1 Å from the highest atom, which is Cl", "r²SCAN": 8.48, "r²SCAN+rVV10": 8.39, "PBEsol": 7.86, "RPBE": 8.63}, {"member": "a point 0.1 Å from the middle of the widest gap between the top atoms", "r²SCAN": 11.19, "r²SCAN+rVV10": 10.96, "PBEsol": 10.32, "RPBE": 11.82}, {"member": "point 1 of an evenly scattered sequence", "r²SCAN": 7.63, "r²SCAN+rVV10": 7.54, "PBEsol": 7.05, "RPBE": 7.8, "HSE06": 7.6}], "agreement": {"margin": 0.2, "all methods": {"on_each_member's_sign": {"agree": 4, "disagree": 0}, "on_each_pair's_order": {"agree": 6, "disagree": 0}}, "r²SCAN+rVV10 against r²SCAN": {"on_each_member's_sign": {"agree": 4, "disagree": 0}, "on_each_pair's_order": {"agree": 6, "disagree": 0}, "mean_difference": -0.13, "mean_absolute_difference_as_percent_of_the_mean_size": 1.5, "mean_absolute_difference_in_changes_between_members_as_percent_of_their_mean_size": 3.5}, "PBEsol against r²SCAN": {"on_each_member's_sign": {"agree": 4, "disagree": 0}, "on_each_pair's_order": {"agree": 6, "disagree": 0}, "mean_difference": -0.655, "mean_absolute_difference_as_percent_of_the_mean_size": 7.6, "mean_absolute_difference_in_changes_between_members_as_percent_of_their_mean_size": 7.9}, "RPBE against r²SCAN": {"on_each_member's_sign": {"agree": 4, "disagree": 0}, "on_each_pair's_order": {"agree": 6, "disagree": 0}, "mean_difference": 0.275, "mean_absolute_difference_as_percent_of_the_mean_size": 3.2, "mean_absolute_difference_in_changes_between_members_as_percent_of_their_mean_size": 11.5}}}]}